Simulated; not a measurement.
{"material": "F-43m ZnS(110) on F-43m TbNiSb(110)", "family": "junctions of semiconductors and insulators", "design": {"substrate": "TbNiSb", "film": "ZnS", "fit": 1}, "method": "One abrupt interface between two stoichiometric slabs in vacuum, at 0 K, with the film strained to the substrate. Indices are on the axes of each space group's standard setting. Each crystal was relaxed beforehand in r²SCAN+rVV10 in VASP. The learned potential PET-MAD ranked its faces and endings, and with D3 chose the arrangement, and but for magnetic metals and some other magnets set the film's thinning and inner displacements and each slab's far face, which DFT holds as they are. r²SCAN+rVV10 in our DFT code (PAW, 480 eV, dipole correction) relaxed up to 6 Å on each side of the interface, and the same atoms of each slab alone, for up to three pairs of endings. The values are those of the pair with the highest work of separation less the cost of its two cuts, which is the potential's less what the bare slabs gain in DFT. Band edges are those of the unstrained bulk crystals in HSE06, plus any spin–orbit shift from r²SCAN in VASP, lined up by the atoms' potentials in each slab's middle, and followed to the interface along any field there.", "check_against_measurements": {"summary": "The valence offsets were compared with published measurements on 103 pairs, whatever face was measured, and the conduction offsets on 40, many of them derived from measured gaps. They were 0.91 and 0.93 eV off (root mean square). Half of the valence offsets were within 0.38 eV, but 19 missed by over 1 eV, and the worst by 3.9 eV. Sorted afterwards, those with a face that is said to be made neutral by a partly filled plane, or with a warning of a field, did no better than predicting no change, and those with a gap of over 6 eV were about 1.2 eV off. The work and the dipole are unchecked. About a fifth of the library was added after this comparison: most of its magnets, ordered alloys and semimetals, every crystal of over 24 atoms, and those with Pr, Nd or a noble gas.", "properties": {"valence offset": {"bar": "missed, with a mean error in a change of 0.92 eV, against a bar of 0.35 and 1.76 for predicting no change", "least_change_taken_as_resolved": "0.95 eV"}, "conduction offset": {"bar": "missed, with a mean error in a change of 0.70 eV, against a bar of 0.35 and 1.42 for predicting no change", "least_change_taken_as_resolved": "0.95 eV"}}}, "known_limit": "Where our DFT code holds a lanthanide's 4f shell in the core, it uses pslibrary's PAW files with an added f projector. That projector was set by agreement with VASP, so a repeat in VASP isn't wholly independent. Our DFT code often warns that a k-mesh, which is shifted off Γ, lacks the crystal's symmetry. For 107 bulk crystals with that warning, the HSE06 gaps were within 0.1 eV of VASP's. Its effect on the slabs is untested.", "warnings": ["The 4f electrons of Tb are held in the core, as for a trivalent atom, by pslibrary's PAW files with an added f projector that was set by agreement with VASP.", "Nothing tests how far the two crystals would react in time, or whether this interface could be grown. Other faces, endings or oxygen contents can give very different values."], "caution": "Some of these results are doubtful; see the notes after them.", "substrate": {"formula": "TbNiSb", "space_group": "F-43m", "lattice_lengths_A": [6.316, 6.316, 6.316], "face": "(110)", "cells_in_the_ending": 1, "outer_planes_before_relaxing": "TbNiSb, TbNiSb at 2.2 Å", "on_the_relaxed_bare_face": "each element's outermost atom lies at a depth of 0.0 Å for Sb, 0.1 Å for Tb and 0.3 Å for Ni", "hse06_gap_eV": 0.45, "r2scan_rvv10_gap_without_spin_orbit_coupling_eV": 0.43, "spin_orbit_coupling_included": true, "bare_ionisation_energy_eV": 3.84, "bare_electron_affinity_eV": 3.4}, "film": {"formula": "ZnS", "space_group": "F-43m", "lattice_lengths_A": [5.37, 5.37, 5.37], "face": "(110)", "cells_in_the_ending": 1, "outer_planes_before_relaxing": "ZnS, ZnS at 1.9 Å", "on_the_relaxed_bare_face": "each element's outermost atom lies at a depth of 0.0 Å for S and 0.5 Å for Zn", "note": "The lattice lengths are the unstrained crystal's, and the bare levels the strained film's.", "hse06_gap_eV": 3.4, "r2scan_rvv10_gap_without_spin_orbit_coupling_eV": 2.7, "spin_orbit_coupling_included": true, "bare_ionisation_energy_eV": 6.77, "bare_electron_affinity_eV": 3.36}, "fit": "4 cells of ZnS(110) on 3 of TbNiSb(110), with [1-10] along [1-1-2], in 84.6 Å² and 170 atoms; the film is strained by +1.8% and +1.8% in the plane and −1.2% along its normal", "values": {"valence_offset_eV": -1.71, "conduction_offset_eV": 1.24, "work_of_separation_J_per_m2": 1.05, "shortest_distance_across_A": 2.28, "interface_dipole_eV": 1.21, "alignment": "straddling (type I), with the lower conduction edge in TbNiSb and the higher valence edge in TbNiSb"}, "standard_errors": {}, "definitions": {"valence_offset_eV": "The film's valence edge less the substrate's.", "conduction_offset_eV": "The film's conduction edge less the substrate's.", "work_of_separation_J_per_m2": "The energy to part the interface into two relaxed slabs, with the film still strained.", "shortest_distance_across_A": "The shortest distance between an atom of the substrate and one of the film.", "interface_dipole_eV": "How far joining raises the film's levels against the substrate's, from where a common vacuum level puts them."}, "search": ["the learned potential PET-MAD, with D3's dispersion, relaxed 32 placings, and has a work of separation of 1.12 J/m² for this one", "TbNiSb ends, before relaxing and in one cell of its face, in TbNiSb, TbNiSb at 2.2 Å", "ZnS ends, before relaxing and in one cell of its face, in ZnS, ZnS at 1.9 Å", "the potential has no spin, and was given Y in place of Tb"], "other_endings": [], "bonding": "shortest distance across 2.28 Å (S–Ni, the film's atom first); contacts within 1.17 times their covalent radii and 0.7 Å of both atoms' shortest: S–Ni 1.2 per nm² at 2.28 Å, Zn–Ni 3.5 per nm² at 2.29–2.57 Å, Zn–Sb 2.4 per nm² at 2.64–2.81 Å, S–Sb 1.2 per nm² at 2.67 Å, S–Tb 7.1 per nm² at 2.74–3.38 Å, Zn–Tb 2.4 per nm² at 3.00–3.27 Å", "structure": {"cell_A": [[4.466, 6.316, 0.0], [-8.932, 6.316, 0.0], [0.0, 0.0, 53.76]], "symbols": "Tb Ni Sb Tb Ni Sb Tb Ni Sb Tb Ni Sb Tb Ni Sb Tb Ni Sb Tb Ni Sb Tb Ni Sb Tb Ni Sb Tb Ni Sb Tb Ni Sb Tb Ni Sb Tb Ni Sb Tb Ni Sb Tb Ni Sb Tb Ni Sb Tb Ni Sb Tb Ni Sb Tb Ni Sb Tb Ni Sb Tb Ni Sb Tb Ni Sb Tb Ni Sb Tb Ni Sb Tb Ni Sb Tb Ni Sb Tb Ni Sb Tb Ni Sb Tb Ni Sb Tb Ni Sb Zn S Zn S Zn S Zn S Zn S Zn S Zn S Zn S Zn S Zn S Zn S Zn S Zn S Zn S Zn S Zn S Zn S Zn S Zn S Zn S Zn S Zn S Zn S Zn S Zn S Zn S Zn S Zn S Zn S Zn S Zn S Zn S Zn S Zn S Zn S Zn S Zn S Zn S Zn S Zn S", "substrate_atoms": 90, "positions_from_the_learned_potential_A": [[-2.24, 9.52, 7.27], [-4.47, 7.83, 7.46], [-2.23, 6.38, 7.21], [-4.47, 6.31, 9.51], [-2.23, 11.03, 9.51], [-4.47, 9.49, 9.49], [-2.23, 9.47, 11.74], [-4.47, 7.89, 11.74], [-2.23, 6.32, 11.74], [-4.47, 6.32, 13.97], [-6.7, 4.74, 13.97], [-4.47, 9.47, 13.97], [-2.23, 9.47, 16.21], [-4.47, 7.89, 16.21], [-2.23, 6.32, 16.21], [-4.47, 6.32, 18.44], [-6.7, 4.74, 18.44], [-4.47, 9.47, 18.44], [-2.23, 9.47, 20.67], [-4.47, 7.89, 20.67], [-2.23, 6.32, 20.67], [-4.46, 6.31, 22.91], [-6.7, 4.75, 22.86], [-4.48, 9.47, 22.87], [-2.23, 9.43, 25.01], [-4.46, 7.85, 25.16], [-2.26, 6.29, 25.21], [-4.48, 6.52, 27.67], [-6.56, 4.77, 27.19], [-4.38, 9.63, 27.13], [2.23, 3.2, 7.27], [-0.0, 1.51, 7.46], [-6.7, 6.38, 7.21], [-4.47, 12.63, 9.51], [2.23, 4.71, 9.51], [-0.0, 3.17, 9.49], [-6.7, 9.47, 11.74], [0.0, 1.58, 11.74], [-6.7, 6.32, 11.74], [0.0, 0.0, 13.97], [2.23, 4.74, 13.97], [0.0, 3.16, 13.97], [2.23, 3.16, 16.21], [0.0, 1.58, 16.21], [-6.7, 6.32, 16.21], [0.0, 0.0, 18.44], [2.23, 4.74, 18.44], [0.0, 3.16, 18.44], [-6.7, 9.47, 20.67], [0.0, 1.58, 20.67], [-6.7, 6.32, 20.67], [-4.46, 12.63, 22.92], [2.23, 4.75, 22.88], [0.0, 3.15, 22.87], [-6.71, 9.45, 25.08], [0.01, 1.52, 25.17], [-6.67, 6.32, 25.17], [-8.84, 6.38, 27.63], [2.16, 4.8, 27.16], [-0.03, 3.21, 27.27], [-2.24, 3.2, 7.27], [-0.0, 7.83, 7.46], [2.23, 6.38, 7.21], [0.0, 6.31, 9.51], [-2.23, 4.71, 9.51], [-4.47, 3.17, 9.49], [-2.23, 3.16, 11.74], [0.0, 7.89, 11.74], [2.23, 6.32, 11.74], [0.0, 6.32, 13.97], [-2.23, 4.74, 13.97], [-0.0, 9.47, 13.97], [-2.23, 3.16, 16.21], [0.0, 7.89, 16.21], [2.23, 6.32, 16.21], [0.0, 6.32, 18.44], [-2.23, 4.74, 18.44], [-0.0, 9.47, 18.44], [-2.23, 3.16, 20.67], [0.0, 7.89, 20.67], [2.23, 6.32, 20.67], [-0.0, 6.32, 22.94], [-2.23, 4.75, 22.88], [-4.46, 3.15, 22.88], [-2.21, 3.11, 25.05], [-0.01, 7.86, 25.28], [2.23, 6.32, 25.17], [-0.06, 6.37, 27.61], [-2.3, 4.64, 27.24], [-4.51, 3.39, 27.18], [1.03, 2.97, 46.01], [1.3, 5.14, 46.55], [-6.47, 5.91, 44.66], [-6.45, 8.26, 44.58], [1.34, 2.75, 42.69], [-0.88, 1.95, 42.73], [0.23, 5.9, 40.84], [-6.45, 8.26, 40.84], [1.35, 2.75, 38.96], [1.37, 5.1, 38.96], [-6.47, 5.9, 37.09], [-6.45, 8.26, 37.08], [1.35, 2.75, 35.21], [-0.86, 1.94, 35.21], [-6.42, 5.88, 33.32], [-6.41, 8.22, 33.36], [1.39, 2.6, 31.45], [-0.9, 2.09, 31.38], [-6.55, 5.45, 29.54], [-6.52, 7.89, 29.61], [-3.43, 6.12, 46.01], [-3.16, 8.3, 46.55], [-2.0, 2.75, 44.66], [-1.98, 5.1, 44.58], [-3.12, 5.91, 42.69], [-5.34, 5.11, 42.73], [-4.24, 9.06, 40.84], [-1.98, 5.1, 40.84], [-3.12, 5.9, 38.96], [-3.1, 8.26, 38.96], [-2.0, 2.75, 37.09], [-1.98, 5.1, 37.08], [-3.12, 5.9, 35.21], [-5.33, 5.1, 35.21], [-2.01, 2.78, 33.33], [-2.02, 5.13, 33.29], [-3.17, 5.94, 31.42], [-5.3, 4.99, 31.46], [-1.84, 3.11, 29.38], [-2.19, 5.58, 29.31], [3.26, 6.12, 46.01], [-0.93, 1.99, 46.55], [-4.24, 9.07, 44.66], [-4.21, 11.42, 44.58], [3.57, 5.91, 42.69], [1.36, 5.11, 42.73], [-2.0, 2.75, 40.84], [-4.21, 11.41, 40.84], [3.58, 5.9, 38.96], [-0.86, 1.94, 38.96], [-4.24, 9.06, 37.09], [-4.21, 11.41, 37.08], [3.58, 5.9, 35.21], [1.37, 5.1, 35.21], [-4.22, 9.07, 33.32], [-4.16, 11.42, 33.44], [3.49, 6.09, 31.8], [1.41, 5.0, 31.59], [-4.5, 9.08, 29.7], [-4.36, 11.42, 30.05], [-1.2, 9.28, 46.01], [-5.39, 5.14, 46.55], [0.23, 5.91, 44.66], [0.25, 8.26, 44.58], [-0.89, 9.07, 42.69], [-3.11, 8.27, 42.73], [-6.47, 5.9, 40.84], [0.25, 8.26, 40.84], [-0.89, 9.06, 38.96], [-5.33, 5.1, 38.96], [0.23, 5.9, 37.09], [0.25, 8.26, 37.08], [-0.89, 9.06, 35.21], [-3.1, 8.26, 35.21], [0.18, 5.91, 33.36], [0.25, 8.24, 33.29], [-0.84, 8.98, 31.36], [-3.1, 8.28, 31.41], [2.06, 5.17, 29.39], [0.45, 8.38, 29.43]], "relaxed_positions_A": [[-2.24, 9.52, 7.27], [-4.47, 7.83, 7.46], [-2.23, 6.38, 7.21], [-4.47, 6.31, 9.51], [-2.23, 11.03, 9.51], [-4.47, 9.49, 9.49], [-2.23, 9.47, 11.74], [-4.47, 7.89, 11.74], [-2.23, 6.32, 11.74], [-4.47, 6.32, 13.97], [-6.7, 4.74, 13.97], [-4.47, 9.47, 13.97], [-2.23, 9.47, 16.21], [-4.47, 7.89, 16.21], [-2.23, 6.32, 16.21], [-4.47, 6.32, 18.44], [-6.7, 4.74, 18.44], [-4.47, 9.47, 18.44], [-2.23, 9.47, 20.67], [-4.47, 7.89, 20.67], [-2.23, 6.32, 20.67], [-4.47, 6.32, 22.91], [-6.7, 4.74, 22.86], [-4.47, 9.47, 22.87], [-2.23, 9.42, 25.02], [-4.45, 7.86, 25.16], [-2.25, 6.28, 25.2], [-4.49, 6.54, 27.64], [-6.59, 4.77, 27.19], [-4.39, 9.63, 27.13], [2.23, 3.2, 7.27], [-0.0, 1.51, 7.46], [-6.7, 6.38, 7.21], [-4.47, 12.63, 9.51], [2.23, 4.71, 9.51], [-0.0, 3.17, 9.49], [-6.7, 9.47, 11.74], [0.0, 1.58, 11.74], [-6.7, 6.32, 11.74], [0.0, 0.0, 13.97], [2.23, 4.74, 13.97], [0.0, 3.16, 13.97], [2.23, 3.16, 16.21], [0.0, 1.58, 16.21], [-6.7, 6.32, 16.21], [0.0, 0.0, 18.44], [2.23, 4.74, 18.44], [0.0, 3.16, 18.44], [-6.7, 9.47, 20.67], [0.0, 1.58, 20.67], [-6.7, 6.32, 20.67], [-4.46, 12.63, 22.93], [2.23, 4.75, 22.88], [0.0, 3.16, 22.88], [-6.71, 9.44, 25.07], [0.01, 1.55, 25.17], [-6.67, 6.31, 25.17], [-8.86, 6.38, 27.62], [2.15, 4.78, 27.18], [0.0, 3.25, 27.26], [-2.24, 3.2, 7.27], [-0.0, 7.83, 7.46], [2.23, 6.38, 7.21], [0.0, 6.31, 9.51], [-2.23, 4.71, 9.51], [-4.47, 3.17, 9.49], [-2.23, 3.16, 11.74], [0.0, 7.89, 11.74], [2.23, 6.32, 11.74], [0.0, 6.32, 13.97], [-2.23, 4.74, 13.97], [0.0, 9.47, 13.97], [-2.23, 3.16, 16.21], [0.0, 7.89, 16.21], [2.23, 6.32, 16.21], [0.0, 6.32, 18.44], [-2.23, 4.74, 18.44], [0.0, 9.47, 18.44], [-2.23, 3.16, 20.67], [0.0, 7.89, 20.67], [2.23, 6.32, 20.67], [0.0, 6.32, 22.94], [-2.22, 4.74, 22.89], [-4.46, 3.16, 22.87], [-2.23, 3.1, 25.07], [-0.02, 7.87, 25.23], [2.24, 6.32, 25.19], [-0.08, 6.4, 27.61], [-2.3, 4.6, 27.27], [-4.51, 3.39, 27.2], [1.03, 2.99, 46.02], [1.3, 5.17, 46.56], [-6.47, 5.93, 44.66], [-6.45, 8.28, 44.58], [1.34, 2.77, 42.69], [-0.88, 1.97, 42.73], [0.23, 5.93, 40.84], [-6.45, 8.28, 40.84], [1.35, 2.77, 38.97], [1.37, 5.12, 38.97], [-6.47, 5.93, 37.09], [-6.45, 8.28, 37.09], [1.35, 2.77, 35.22], [-0.87, 1.96, 35.21], [-6.42, 5.91, 33.32], [-6.42, 8.25, 33.36], [1.39, 2.62, 31.44], [-0.91, 2.12, 31.37], [-6.53, 5.44, 29.55], [-6.56, 7.88, 29.59], [-3.44, 6.15, 46.02], [-3.16, 8.32, 46.56], [-2.0, 2.77, 44.66], [-1.98, 5.13, 44.58], [-3.13, 5.93, 42.69], [-5.34, 5.13, 42.73], [-4.24, 9.08, 40.84], [-1.98, 5.12, 40.84], [-3.12, 5.93, 38.97], [-3.1, 8.28, 38.97], [-2.0, 2.77, 37.09], [-1.98, 5.12, 37.09], [-3.12, 5.93, 35.22], [-5.33, 5.12, 35.21], [-2.01, 2.8, 33.32], [-2.02, 5.15, 33.29], [-3.17, 5.96, 31.41], [-5.31, 5.0, 31.48], [-1.88, 3.14, 29.35], [-2.23, 5.68, 29.28], [3.26, 6.15, 46.02], [-0.93, 2.01, 46.56], [-4.24, 9.09, 44.66], [-4.22, 11.44, 44.58], [3.57, 5.93, 42.69], [1.36, 5.13, 42.73], [-2.0, 2.77, 40.84], [-4.22, 11.44, 40.84], [3.58, 5.93, 38.97], [-0.87, 1.96, 38.97], [-4.24, 9.08, 37.09], [-4.22, 11.44, 37.09], [3.58, 5.93, 35.22], [1.37, 5.12, 35.21], [-4.22, 9.09, 33.32], [-4.16, 11.44, 33.45], [3.5, 6.11, 31.8], [1.42, 5.02, 31.58], [-4.53, 9.07, 29.7], [-4.37, 11.42, 30.04], [-1.2, 9.31, 46.02], [-5.4, 5.17, 46.56], [0.23, 5.93, 44.66], [0.25, 8.28, 44.58], [-0.89, 9.09, 42.69], [-3.11, 8.29, 42.73], [-6.47, 5.93, 40.84], [0.25, 8.28, 40.84], [-0.89, 9.08, 38.97], [-5.33, 5.12, 38.97], [0.23, 5.93, 37.09], [0.25, 8.28, 37.09], [-0.89, 9.08, 35.22], [-3.1, 8.28, 35.21], [0.18, 5.92, 33.35], [0.26, 8.25, 33.32], [-0.85, 8.99, 31.38], [-3.11, 8.3, 31.42], [2.07, 5.33, 29.39], [0.44, 8.38, 29.47]], "largest_force_eV_per_A": 0.062}, "notes_on_the_results": {"warnings": ["The joined cell has next to no gap in r²SCAN, so the offsets depend on how the states there are filled.", "The joined cell has rearranged, moving an atom of Zn in ZnS by 2.0 Å, and another search could end elsewhere."]}, "run_times": ["structure search with the learned potential PET-MAD and D3 (170 atoms): 458 s on 16 vCPUs (AMD EPYC).", "r²SCAN+rVV10 potentials and edges of a bulk crystal in our DFT code, 2 runs (2 to 3 atoms): 4 to 6 s each on 16 vCPUs (AMD EPYC).", "HSE06 band edges of a bulk crystal in our DFT code (3 atoms): 18 s on 16 vCPUs (AMD EPYC).", "HSE06 band edges of a bulk crystal in our DFT code (2 atoms): 9 s on 16 vCPUs (Intel Xeon).", "r²SCAN+rVV10 relaxation of a slab in our DFT code, 3 runs (80 to 170 atoms): 30 to 627 s each on 16 vCPUs (AMD EPYC, Intel Xeon).", "r²SCAN+rVV10 single point of a slab in our DFT code, 3 runs (80 to 170 atoms): 48 to 580 s each on 16 vCPUs (AMD EPYC, Intel Xeon)."]}